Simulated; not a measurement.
{"material": "Cmcm TaB(010) on P4₂/nmc HfO₂(001)", "family": "metals on semiconductors and insulators", "design": {"substrate": "HfO2 P4_2/nmc", "film": "TaB", "fit": 1}, "method": "One abrupt interface between two stoichiometric slabs in vacuum, at 0 K, with the film strained to the substrate. Indices are on the axes of each space group's standard setting. Each crystal was relaxed beforehand in r²SCAN+rVV10 in VASP. The learned potential PET-MAD ranked its faces and endings, and with D3 chose the arrangement, and but for magnetic metals and some other magnets set the film's thinning and inner displacements and each slab's far face, which DFT holds as they are. r²SCAN+rVV10 in our DFT code (PAW, 480 eV, dipole correction) relaxed up to 6 Å on each side of the interface, and the same atoms of each slab alone, for up to three pairs of endings. The values are those of the pair with the highest work of separation less the cost of its two cuts, which is the potential's less what the bare slabs gain in DFT. Band edges are those of the unstrained bulk crystals in HSE06, plus any spin–orbit shift from r²SCAN in VASP, lined up by the atoms' potentials in each slab's middle, and followed to the interface along any field there.", "check_against_measurements": {"summary": "The barriers were compared with published measurements on 249 pairs, whatever face was measured and with a pair's two barriers related by its measured gap, and were 0.45 eV off for electrons and 0.53 for holes (root mean square), with the largest misses on wide gaps. Their differences between two substrates under one metal beat predicting none, though for electrons only narrowly without the gaps of over 5 eV, but those between two metals on one substrate didn't: they were 0.44 eV off against 0.38, though 70% of those measured at 0.2 eV or more had the right sign. The works were compared with those of 62 pairs, mostly from liquid drops on ceramics or glass and then raised by 28% (the median by which the solid metals' calculated surface energies exceed their liquids' measured surface tensions), and were 0.76 J/m² too high on average, most of all on nitrides, SiC and diamond, and their differences were worse than predicting none (1.04 against 0.54 J/m²). The dipole is unchecked. Where two metals' barriers were calculated to differ by 0.65 eV or more, the measured difference was typically a third of that, so a ranking of metals is the calculation's, and may not hold in real contacts. The 25 electron barriers that were calculated at 0.6 eV or less, with 1.5 eV or more for holes, were 0.5 eV too low on average. About a fifth of the library was added after this comparison: most of its magnets, ordered alloys and semimetals, every crystal of over 24 atoms, and those with Pr, Nd or a noble gas. Eleven electron barriers with those metals, seven of them Cr's, were then 0.77 eV off, or 0.43 without Cr on BN, which was 2.2 eV too low. Three more were stopped unfinished.", "properties": {"electron barrier": {"bar": "missed, with an error in a change of substrate of 0.63 eV, against a bar of 0.40 and 1.31 for predicting no change", "least_change_taken_as_resolved": "0.65 eV"}, "hole barrier": {"bar": "missed, with an error in a change of substrate of 0.80 eV, against a bar of 0.40 and 1.71 for predicting no change", "least_change_taken_as_resolved": "0.8 eV"}}, "failed": {"a barrier's change between two metals on one substrate": "an error of 0.44 eV, against a bar of 0.40 and 0.38 for predicting no change", "work of separation": "an error in a change of 1.04 J/m², against a bar of 0.45 and 0.54 for predicting no change"}}, "known_limit": "Against measurements of liquid metals on crystals with a gap, this method's works of separation did worse than predicting no change. They are those of ideal, clean faces, and can be many times the measured ones, above all on diamond, SiC and nitrides.", "warnings": ["Nothing tests how far the two crystals would react in time, or whether this interface could be grown. Other faces, endings or oxygen contents can give very different values."], "substrate": {"formula": "HfO2", "space_group": "P4_2/nmc", "lattice_lengths_A": [3.564, 3.564, 5.152], "face": "(001)", "cells_in_the_ending": 1, "outer_planes_before_relaxing": "O, Hf at 1.0 Å, O at 2.1 Å, O at 2.6 Å", "on_the_relaxed_bare_face": "each element's outermost atom lies at a depth of 0.0 Å for O and 0.9 Å for Hf", "hse06_gap_eV": 6.3, "r2scan_rvv10_gap_without_spin_orbit_coupling_eV": 5.16, "spin_orbit_coupling_included": true, "bare_ionisation_energy_eV": 9.05, "bare_electron_affinity_eV": 2.75}, "film": {"formula": "TaB", "space_group": "Cmcm", "lattice_lengths_A": [3.273, 8.664, 3.15], "face": "(010)", "cells_in_the_ending": 1, "outer_planes_before_relaxing": "Ta, B at 0.7 Å, B at 1.8 Å, Ta at 2.5 Å", "on_the_relaxed_bare_face": "each element's outermost atom lies at a depth of 0.0 Å for Ta and 0.8 Å for B", "note": "The lattice lengths are the unstrained crystal's, and the bare levels the strained film's.", "bare_work_function_eV": 4.47}, "fit": "5 cells of TaB(010) on 4 of HfO₂(001), with [10-2] along [100], in 50.8 Å² and 144 atoms; the film is strained by +1.2% and −2.6% in the plane and +0.5% along its normal", "values": {"electron_barrier_eV": 1.85, "hole_barrier_eV": 4.45, "work_of_separation_J_per_m2": 3.03, "shortest_distance_across_A": 2.0, "interface_dipole_eV": -0.13}, "standard_errors": {}, "definitions": {"electron_barrier_eV": "The substrate's conduction edge less the Fermi level.", "hole_barrier_eV": "The Fermi level less the substrate's valence edge.", "work_of_separation_J_per_m2": "The energy to part the interface into two relaxed slabs, with the film still strained.", "shortest_distance_across_A": "The shortest distance between an atom of the substrate and one of the film.", "interface_dipole_eV": "How far joining raises the film's levels against the substrate's, from where a common vacuum level puts them."}, "search": ["the learned potential PET-MAD, with D3's dispersion, relaxed 32 placings of 2 pairs of endings, and has a work of separation of 2.80 J/m² for this one", "HfO₂ ends, before relaxing and in one cell of its face, in O, Hf at 1.0 Å, O at 2.1 Å, O at 2.6 Å", "TaB ends, before relaxing and in one cell of its face, in Ta, B at 0.7 Å, B at 1.8 Å, Ta at 2.5 Å"], "other_endings": ["in the same DFT with TaB ending in B, Ta at 0.7 Å, Ta at 2.5 Å, which ranks 1.25 J/m² behind: electron barrier 2.15 eV, hole barrier 4.16 eV, dipole −0.02 eV and work of separation 1.62 J/m², with a bare work function of 4.88 eV for TaB and B–O nearest across (its joined cell's furthest atom, of O, moved 1.06 Å)"], "bonding": "shortest distance across 2.00 Å (Ta–O, the film's atom first); contacts within 1.17 times their covalent radii and 0.7 Å of both atoms' shortest: Ta–O 11.8 per nm² at 2.00–2.29 Å", "structure": {"cell_A": [[7.128, 0.0, 0.0], [0.0, 7.128, 0.0], [0.0, 0.0, 44.8]], "symbols": "O Hf O O Hf O O Hf O O Hf O O Hf O O Hf O O Hf O O Hf O O Hf O O Hf O O Hf O O Hf O O Hf O O Hf O O Hf O O Hf O O Hf O O Hf O O Hf O O Hf O O Hf O O Hf O O Hf O O Hf O O Hf O O Hf O O Hf O O Hf O Ta B B Ta Ta B B Ta Ta B B Ta Ta B B Ta Ta B B Ta Ta B B Ta Ta B B Ta Ta B B Ta Ta B B Ta Ta B B Ta Ta B B Ta Ta B B Ta Ta B B Ta Ta B B Ta Ta B B Ta", "substrate_atoms": 84, "positions_from_the_learned_potential_A": [[1.76, 0.01, 7.12], [1.76, 1.79, 8.07], [7.11, 1.79, 9.0], [1.76, 0.01, 9.73], [7.1, 0.0, 10.71], [7.12, 1.78, 11.7], [1.78, 0.0, 12.3], [1.78, 1.78, 13.32], [0.0, 1.78, 14.35], [1.78, 0.0, 14.85], [0.0, 0.0, 15.89], [0.0, 1.78, 16.93], [1.78, 0.0, 17.43], [1.78, 1.78, 18.47], [0.0, 1.73, 19.5], [1.83, 0.02, 20.04], [0.03, 7.11, 20.95], [6.63, 1.69, 21.93], [1.58, 0.08, 22.72], [1.96, 1.8, 23.83], [0.06, 1.37, 24.48], [1.76, 3.57, 7.12], [1.76, 5.35, 8.07], [7.11, 5.36, 9.0], [1.76, 3.57, 9.73], [7.1, 3.56, 10.71], [7.12, 5.35, 11.7], [1.78, 3.56, 12.3], [1.78, 5.35, 13.32], [0.0, 5.35, 14.35], [1.78, 3.56, 14.85], [0.0, 3.56, 15.89], [0.0, 5.35, 16.93], [1.78, 3.56, 17.43], [1.78, 5.35, 18.47], [0.01, 5.42, 19.46], [1.74, 3.53, 20.1], [7.11, 3.5, 21.07], [7.05, 5.35, 21.94], [1.27, 3.42, 22.86], [1.16, 5.33, 23.59], [6.48, 5.65, 24.48], [5.32, 0.01, 7.12], [5.32, 1.79, 8.07], [3.54, 1.79, 9.0], [5.33, 0.01, 9.73], [3.54, 0.0, 10.71], [3.56, 1.78, 11.7], [5.35, 0.0, 12.3], [5.35, 1.78, 13.32], [3.56, 1.78, 14.35], [5.35, 0.0, 14.85], [3.56, 0.0, 15.89], [3.56, 1.78, 16.93], [5.35, 0.0, 17.43], [5.35, 1.78, 18.47], [3.57, 1.85, 19.55], [5.27, 7.09, 20.12], [3.53, 7.06, 21.19], [3.4, 1.83, 22.18], [4.86, 6.98, 22.89], [5.39, 1.74, 23.58], [3.77, 1.39, 24.85], [5.32, 3.57, 7.12], [5.32, 5.35, 8.07], [3.54, 5.36, 9.0], [5.33, 3.57, 9.73], [3.54, 3.56, 10.71], [3.56, 5.35, 11.7], [5.35, 3.56, 12.3], [5.35, 5.35, 13.32], [3.56, 5.35, 14.35], [5.35, 3.56, 14.85], [3.56, 3.56, 15.89], [3.56, 5.35, 16.93], [5.35, 3.56, 17.43], [5.35, 5.35, 18.47], [3.55, 5.28, 19.58], [5.38, 3.59, 20.02], [3.6, 3.53, 20.98], [3.16, 5.2, 22.19], [5.14, 3.62, 22.73], [4.58, 5.19, 23.87], [2.77, 5.73, 24.84], [1.86, 0.69, 37.68], [2.57, 5.68, 36.9], [1.15, 6.39, 35.93], [1.86, 4.25, 35.17], [1.15, 6.39, 33.36], [1.86, 4.25, 32.63], [1.86, 0.69, 31.58], [2.57, 5.68, 30.85], [1.86, 0.69, 29.02], [2.58, 5.68, 28.29], [1.14, 6.41, 27.29], [1.98, 4.28, 26.46], [0.44, 4.96, 37.68], [1.15, 2.83, 36.9], [6.85, 3.54, 35.93], [0.43, 1.4, 35.17], [6.85, 3.54, 33.36], [0.43, 1.4, 32.63], [0.43, 4.97, 31.58], [1.14, 2.83, 30.84], [0.44, 4.96, 29.02], [1.14, 2.83, 28.28], [6.85, 3.54, 27.26], [0.39, 1.44, 26.48], [6.14, 2.11, 37.68], [6.85, 7.1, 36.9], [5.43, 0.69, 35.93], [6.14, 5.68, 35.17], [5.42, 0.69, 33.36], [6.14, 5.68, 32.63], [6.14, 2.11, 31.58], [6.85, 7.1, 30.84], [6.13, 2.11, 29.01], [6.85, 7.11, 28.28], [5.42, 0.66, 27.29], [6.19, 5.63, 26.49], [4.71, 6.39, 37.68], [5.43, 4.25, 36.9], [4.0, 4.96, 35.93], [4.71, 2.83, 35.17], [4.0, 4.97, 33.36], [4.71, 2.83, 32.63], [4.71, 6.39, 31.58], [5.43, 4.25, 30.84], [4.71, 6.39, 29.02], [5.43, 4.24, 28.28], [4.04, 4.96, 27.31], [4.59, 2.8, 26.46], [3.29, 3.54, 37.68], [4.0, 1.4, 36.9], [2.57, 2.11, 35.93], [3.29, 7.1, 35.17], [2.57, 2.11, 33.36], [3.29, 7.1, 32.63], [3.29, 3.54, 31.58], [4.0, 1.4, 30.85], [3.29, 3.54, 29.03], [3.99, 1.4, 28.29], [2.53, 2.12, 27.33], [3.27, 7.12, 26.44]], "relaxed_positions_A": [[1.76, 0.01, 7.12], [1.76, 1.79, 8.07], [7.11, 1.79, 9.0], [1.76, 0.01, 9.73], [7.1, 0.0, 10.71], [7.12, 1.78, 11.7], [1.78, 0.0, 12.3], [1.78, 1.78, 13.32], [0.0, 1.78, 14.35], [1.78, 0.0, 14.85], [0.0, 0.0, 15.89], [0.0, 1.78, 16.93], [1.78, 0.0, 17.43], [1.78, 1.78, 18.47], [-0.0, 1.7, 19.46], [1.85, 0.03, 20.03], [0.03, 7.09, 20.94], [6.61, 1.65, 21.9], [1.6, 0.07, 22.69], [1.97, 1.77, 23.85], [0.02, 1.39, 24.47], [1.76, 3.57, 7.12], [1.76, 5.35, 8.07], [7.11, 5.36, 9.0], [1.76, 3.57, 9.73], [7.1, 3.56, 10.71], [7.12, 5.35, 11.7], [1.78, 3.56, 12.3], [1.78, 5.35, 13.32], [0.0, 5.35, 14.35], [1.78, 3.56, 14.85], [0.0, 3.56, 15.89], [0.0, 5.35, 16.93], [1.78, 3.56, 17.43], [1.78, 5.35, 18.47], [0.01, 5.47, 19.42], [1.72, 3.52, 20.09], [7.09, 3.47, 21.11], [7.09, 5.34, 21.9], [1.24, 3.37, 22.85], [1.21, 5.29, 23.55], [6.53, 5.58, 24.46], [5.32, 0.01, 7.12], [5.32, 1.79, 8.07], [3.54, 1.79, 9.0], [5.33, 0.01, 9.73], [3.54, 0.0, 10.71], [3.56, 1.78, 11.7], [5.35, 0.0, 12.3], [5.35, 1.78, 13.32], [3.56, 1.78, 14.35], [5.35, 0.0, 14.85], [3.56, 0.0, 15.89], [3.56, 1.78, 16.93], [5.35, 0.0, 17.43], [5.35, 1.78, 18.47], [3.58, 1.9, 19.5], [5.24, 7.08, 20.11], [3.52, 7.02, 21.25], [3.45, 1.82, 22.17], [4.86, 6.94, 22.88], [5.35, 1.76, 23.54], [3.82, 1.35, 24.87], [5.32, 3.57, 7.12], [5.32, 5.35, 8.07], [3.54, 5.36, 9.0], [5.33, 3.57, 9.73], [3.54, 3.56, 10.71], [3.56, 5.35, 11.7], [5.35, 3.56, 12.3], [5.35, 5.35, 13.32], [3.56, 5.35, 14.35], [5.35, 3.56, 14.85], [3.56, 3.56, 15.89], [3.56, 5.35, 16.93], [5.35, 3.56, 17.43], [5.35, 5.35, 18.47], [3.55, 5.25, 19.55], [5.39, 3.59, 19.99], [3.61, 3.52, 20.97], [3.13, 5.16, 22.19], [5.19, 3.64, 22.65], [4.59, 5.16, 23.89], [2.75, 5.74, 24.86], [1.87, 0.68, 37.69], [2.59, 5.67, 36.91], [1.16, 6.39, 35.94], [1.87, 4.25, 35.18], [1.16, 6.39, 33.37], [1.87, 4.25, 32.64], [1.87, 0.69, 31.59], [2.58, 5.67, 30.86], [1.87, 0.68, 29.02], [2.59, 5.68, 28.25], [1.15, 6.4, 27.26], [2.02, 4.26, 26.44], [0.45, 4.96, 37.69], [1.16, 2.82, 36.91], [6.86, 3.54, 35.94], [0.45, 1.4, 35.18], [6.86, 3.54, 33.37], [0.45, 1.4, 32.64], [0.45, 4.96, 31.59], [1.16, 2.82, 30.86], [0.44, 4.96, 29.02], [1.16, 2.84, 28.26], [6.86, 3.53, 27.27], [0.43, 1.46, 26.43], [6.15, 2.11, 37.69], [6.86, 7.1, 36.91], [5.44, 0.68, 35.94], [6.15, 5.67, 35.18], [5.44, 0.69, 33.37], [6.15, 5.68, 32.64], [6.15, 2.11, 31.59], [6.86, 7.1, 30.86], [6.15, 2.11, 29.01], [6.86, 7.1, 28.22], [5.44, 0.67, 27.26], [6.18, 5.61, 26.43], [4.72, 6.39, 37.69], [5.44, 4.25, 36.91], [4.01, 4.96, 35.94], [4.72, 2.82, 35.18], [4.01, 4.96, 33.37], [4.72, 2.82, 32.64], [4.72, 6.39, 31.59], [5.44, 4.25, 30.86], [4.72, 6.39, 29.02], [5.44, 4.24, 28.25], [4.06, 4.96, 27.3], [4.57, 2.81, 26.41], [3.3, 3.54, 37.69], [4.01, 1.4, 36.91], [2.59, 2.11, 35.94], [3.3, 7.1, 35.18], [2.58, 2.11, 33.37], [3.3, 7.1, 32.64], [3.3, 3.54, 31.59], [4.01, 1.4, 30.86], [3.3, 3.54, 29.04], [4.0, 1.4, 28.25], [2.54, 2.12, 27.31], [3.29, 7.11, 26.4]], "largest_force_eV_per_A": 0.024}, "run_times": ["structure search with the learned potential PET-MAD and D3 (144 atoms): 263 s on 16 vCPUs (Intel Xeon).", "r²SCAN+rVV10 potentials and edges of a bulk crystal in our DFT code (6 atoms): 4 s on 16 vCPUs (AMD EPYC).", "HSE06 band edges of a bulk crystal in our DFT code (6 atoms): 7 s on 16 vCPUs (AMD EPYC).", "r²SCAN+rVV10 relaxation of a slab in our DFT code, 5 runs (60 to 144 atoms): 44 to 413 s each on 16 vCPUs (AMD EPYC, Intel Xeon).", "r²SCAN+rVV10 single point of a slab in our DFT code, 2 runs (144 atoms): 227 to 301 s each on 60 vCPUs (Intel Xeon).", "r²SCAN+rVV10 single point of a slab in our DFT code, 3 runs (60 to 84 atoms): 60 to 599 s each on 16 vCPUs (Intel Xeon)."]}